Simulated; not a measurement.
{"formula": "Ba4Hf3TiO12", "space_group": "Amm2", "property": "surface energy and band edges", "of": {"face": "(0 1 1)", "terminations": ["Ti, with Hf3O8 at 0.15 Å beneath it as cut", "O, with Ba4O3 at 0.11 Å beneath it as cut"]}, "method": {"name": "r²SCAN on a slab", "program": "dft"}, "notes": ["The cut breaks 23.4 Ba–O (2.90 to 3.07 Å), 4.4 Hf–O (2.08 Å) and 1.5 Ti–O (1.84 Å) bonds per nm², for the two new faces together.", "The slab's two sides differ, so its energy and stress are their means, and any pair of numbers is in the order of the terminations.", "The slab is bare and stoichiometric. A learned potential (PET-OMat) chose its cut.", "The values leave out spin–orbit coupling.", "The remaining notes are on the crystal's structure and ground state.", "In a wide-gap oxide of Ti, V, Nb, Ta, Mo or W, the gap in r²SCAN is typically 0 to 15% below the measured edge of absorption, by our tests."], "caution": "Some of these results are doubtful; see the notes after them.", "structure": {"cell": {"a": 16.438, "b": 5.881, "c": 5.898}, "sites": [["Ba", "4c", 0.1272, 0, 0], ["Ba", "4c", 0.3808, 0, 0.0103], ["Hf", "2a", 0, 0, 0.4995], ["Hf", "4c", 0.2543, 0, 0.501], ["Ti", "2b", 0.5, 0, 0.5349], ["O", "4c", 0.1273, 0, 0.4989], ["O", "4c", 0.3822, 0, 0.4903], ["O", "4d", 0, 0.2501, 0.2495], ["O", "4e", 0.5, 0.2382, 0.7372], ["O", "8f", 0.2539, 0.2497, 0.7497]], "relaxed_in": "r²SCAN", "starting_structure": "a guess, made by putting other elements into another crystal's structure, and relaxing or resizing it with learned potentials", "slab": {"atoms": 100, "thickness_A": 20.8, "surface_cell": {"a": 4.16, "b": 16.44, "gamma": 90.0}}}, "values": {"mean_surface_energy_J_per_m2": null, "ionisation_energy_eV": null, "electron_affinity_eV": null}, "ground_state": {"method": "r²SCAN", "program": "dft", "energy_above_hull_meV_per_atom": 2, "magnetic_order": "none"}, "notes_on_the_results": {"notes": ["Those differ slightly, which adds to the error of any difference between the runs, and can by itself fail a check.", "As cut, the slab has an electric field inside, from a polar cut or from charge that passes between its sides, and it wasn't relaxed. Another termination of this face needn't have one. Such a field tilts a slab's levels, and makes its energy depend on its thickness. So its figures are unreliable, and none is given as a value."], "on_the_method": {"known_error": "None applies, since it gives no value."}}, "run_times": {"this_property": ["The learned potential PET-OMat, first guess at the structure, which DFT may not use (20 atoms): 7 s on 4 vCPUs (AMD EPYC).", "The learned potential PET-OMat, screening and relaxations of candidate slabs, 4 runs (at most 128 atoms): from 78 s (1 face) to 8.5 min (14 faces) on 16 vCPUs, summing to 15 min.", "r²SCAN single point, 22 runs: from 16 s (40 atoms, 25 k-points, cell with vacuum) to 19 min (100 atoms, 52 k-points, cell with vacuum) on 16 vCPUs, summing to 1.9 h.", "r²SCAN single point, 8 runs (20 atoms): from 18 s (9 k-points, cell with vacuum) to 89 s (60 k-points) on 4 vCPUs (Intel Xeon), summing to 7.5 min.", "r²SCAN single point, 2 runs (200 atoms, 28 k-points, cell with vacuum): 22 to 23 min each on 32 vCPUs (Intel Xeon).", "r²SCAN relaxation in a fixed cell, 6 runs (cell with vacuum): from 15 s (20 atoms, 16 k-points, 7 steps) to 3.4 min (100 atoms, 4 k-points, 8 steps) on 16 vCPUs (Intel Xeon), summing to 5.8 min.", "r²SCAN single point with band energies, 3 runs (cell with vacuum): from 60 s (40 atoms, 25 k-points, bands at 34 k-points) to 7.5 min (100 atoms, 10 k-points, bands at 26 k-points) on 16 vCPUs (Intel Xeon), summing to 10 min.", "r²SCAN single point with band energies (20 atoms, 32 k-points, bands at 1 k-point): 36 s on 4 vCPUs (Intel Xeon).", "HSE06 single point with band energies (20 atoms, 32 k-points, bands at 1 k-point): 16 s on 16 vCPUs (AMD EPYC).", "HSE06 single point, 3 runs (cell with vacuum): from 29 s (20 atoms, 9 k-points) to 2.7 min (60 atoms, 3 k-points) on 16 vCPUs, summing to 3.7 min.", "r²SCAN single point, 2 runs (100 atoms, cell with vacuum): 11 min (10 k-points) and 39 min (52 k-points) on 16 vCPUs (Intel Xeon).", "Together these used 77 vCPU-hours.", "These runs were for 9 cuts of its faces together."]}}